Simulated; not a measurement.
{"material": "Pm-3m RbHgF₃(110) on P2₁/c SrNb₂O₆(010)", "family": "junctions of semiconductors and insulators", "design": {"substrate": "SrNb2O6", "film": "RbHgF3", "fit": 1}, "method": "One abrupt interface between two stoichiometric slabs in vacuum, at 0 K, with the film strained to the substrate. Indices are on the axes of each space group's standard setting. Each crystal was relaxed beforehand in r²SCAN+rVV10 in VASP. The learned potential PET-MAD ranked its faces and endings, and with D3 chose the arrangement, and but for magnetic metals and some other magnets set the film's thinning and inner displacements and each slab's far face, which DFT holds as they are. r²SCAN+rVV10 in our DFT code (PAW, 480 eV, dipole correction) relaxed up to 6 Å on each side of the interface, and the same atoms of each slab alone, for up to three pairs of endings. The values are those of the pair with the highest work of separation less the cost of its two cuts, which is the potential's less what the bare slabs gain in DFT. Band edges are those of the unstrained bulk crystals in HSE06, plus any spin–orbit shift from r²SCAN in VASP, lined up by the atoms' potentials in each slab's middle, and followed to the interface along any field there.", "check_against_measurements": {"summary": "The valence offsets were compared with published measurements on 103 pairs, whatever face was measured, and the conduction offsets on 40, many of them derived from measured gaps. They were 0.91 and 0.93 eV off (root mean square). Half of the valence offsets were within 0.38 eV, but 19 missed by over 1 eV, and the worst by 3.9 eV. Sorted afterwards, those with a face that is said to be made neutral by a partly filled plane, or with a warning of a field, did no better than predicting no change, and those with a gap of over 6 eV were about 1.2 eV off. The work and the dipole are unchecked. About a fifth of the library was added after this comparison: most of its magnets, ordered alloys and semimetals, every crystal of over 24 atoms, and those with Pr, Nd or a noble gas.", "properties": {"valence offset": {"bar": "missed, with a mean error in a change of 0.92 eV, against a bar of 0.35 and 1.76 for predicting no change", "least_change_taken_as_resolved": "0.95 eV"}, "conduction offset": {"bar": "missed, with a mean error in a change of 0.70 eV, against a bar of 0.35 and 1.42 for predicting no change", "least_change_taken_as_resolved": "0.95 eV"}}}, "warnings": ["Only those faces of SrNb₂O₆ that have small cells were tried, so it may have one of lower energy.", "Nothing tests how far the two crystals would react in time, or whether this interface could be grown. Other faces, endings or oxygen contents can give very different values."], "caution": "Some of these results are doubtful; see the notes after them.", "substrate": {"formula": "SrNb2O6", "space_group": "P2_1/c", "lattice_lengths_A": [7.688, 5.586, 11.003], "face": "(010)", "cells_in_the_ending": 1, "outer_planes_before_relaxing": "O₂, O₃ at 0.4 Å, SrNb₂O at 1.0 Å, SrNb₂O at 1.4 Å", "on_the_relaxed_bare_face": "each element's outermost atom lies at a depth of 0.0 Å for O, 1.0 Å for Nb and 1.2 Å for Sr", "hse06_gap_eV": 4.51, "r2scan_rvv10_gap_without_spin_orbit_coupling_eV": 3.51, "spin_orbit_coupling_included": true, "bare_ionisation_energy_eV": 7.72, "bare_electron_affinity_eV": 3.21}, "film": {"formula": "RbHgF3", "space_group": "Pm-3m", "lattice_lengths_A": [4.53, 4.53, 4.53], "face": "(110)", "cells_in_the_ending": 1, "outer_planes_before_relaxing": "F, RbHgF at 1.6 Å (the cut goes through a plane of F₂, and leaves it partly filled, with F)", "on_the_relaxed_bare_face": "each element's outermost atom lies at a depth of 0.0 Å for F, 0.8 Å for Hg and 1.3 Å for Rb", "note": "The lattice lengths are the unstrained crystal's, and the bare levels the strained film's.", "hse06_gap_eV": 2.22, "r2scan_rvv10_gap_without_spin_orbit_coupling_eV": 1.08, "spin_orbit_coupling_included": true, "bare_ionisation_energy_eV": 6.98, "bare_electron_affinity_eV": 4.75}, "fit": "3 cells of RbHgF₃(110) on 1 of SrNb₂O₆(010), with [1-11] along [100], in 84.6 Å² and 231 atoms; the film is strained by −0.8% and −2.1% in the plane and +2.0% along its normal", "values": {"valence_offset_eV": 0.33, "conduction_offset_eV": -1.96, "work_of_separation_J_per_m2": 1.23, "shortest_distance_across_A": 2.09, "interface_dipole_eV": -0.41, "alignment": "straddling (type I), with the lower conduction edge in RbHgF₃ and the higher valence edge in RbHgF₃"}, "standard_errors": {}, "definitions": {"valence_offset_eV": "The film's valence edge less the substrate's.", "conduction_offset_eV": "The film's conduction edge less the substrate's.", "work_of_separation_J_per_m2": "The energy to part the interface into two relaxed slabs, with the film still strained.", "shortest_distance_across_A": "The shortest distance between an atom of the substrate and one of the film.", "interface_dipole_eV": "How far joining raises the film's levels against the substrate's, from where a common vacuum level puts them."}, "search": ["the learned potential PET-MAD, with D3's dispersion, relaxed 32 placings, and has a work of separation of 1.22 J/m² for this one", "SrNb₂O₆ ends, before relaxing and in one cell of its face, in O₂, O₃ at 0.4 Å, SrNb₂O at 1.0 Å, SrNb₂O at 1.4 Å", "RbHgF₃ ends, before relaxing and in one cell of its face, in F, RbHgF at 1.6 Å (the cut goes through a plane of F₂, and leaves it partly filled, with F)"], "other_endings": [], "bonding": "shortest distance across 2.09 Å (F–Nb, the film's atom first); contacts within 1.17 times their covalent radii and 0.7 Å of both atoms' shortest: F–Nb 2.4 per nm² at 2.09–2.14 Å, Hg–O 2.4 per nm² at 2.16–2.28 Å, F–Sr 4.7 per nm² at 2.55–2.82 Å, Rb–O 3.5 per nm² at 2.71–2.94 Å", "structure": {"cell_A": [[7.688, 0.0, 0.0], [0.068, 11.002, 0.0], [0.0, 0.0, 56.0]], "symbols": "O O O O O Sr Nb O Nb Nb O Nb Sr O O O O O O O O O O Sr Nb O Nb Nb O Nb Sr O O O O O O O O O O Sr Nb O Nb Nb O Nb Sr O O O O O O O O O O Sr Nb O Nb Nb O Nb Sr O O O O O O O O O O Sr Nb O Nb Nb O Nb Sr O O O O O O O O O O Sr Nb O Nb Nb O Nb Sr O O O O O O O O O O Sr Nb O Nb Nb O Nb Sr O O O O O F Rb Hg F F F Rb Hg F F F Rb Hg F F F Rb Hg F F F Rb Hg F F F Rb Hg F F F Rb Hg F F F Rb Hg F F F Rb Hg F F F Rb Hg F F F Rb Hg F F F Rb Hg F F F Rb Hg F F F Rb Hg F F F Rb Hg F F F Rb Hg F F F Rb Hg F F F Rb Hg F F F Rb Hg F F F Rb Hg F F F Rb Hg F F", "substrate_atoms": 126, "positions_from_the_learned_potential_A": [[3.73, 0.2, 7.36], [0.1, 0.2, 7.35], [5.83, 9.2, 7.7], [3.61, 3.3, 7.79], [0.25, 3.3, 7.8], [5.8, 6.05, 8.58], [4.01, 9.54, 8.35], [5.77, 1.58, 8.68], [7.74, 9.54, 8.35], [0.03, 1.71, 8.57], [1.99, 9.26, 8.24], [3.83, 1.71, 8.57], [1.95, 4.87, 8.82], [7.53, 7.68, 9.14], [4.09, 7.69, 9.15], [1.93, 1.41, 9.16], [7.54, 10.48, 9.87], [4.18, 10.47, 9.88], [4.13, 5.15, 10.04], [7.46, 5.14, 10.04], [1.95, 6.83, 10.53], [4.1, 2.29, 10.57], [7.47, 2.27, 10.57], [2.0, 10.73, 11.13], [3.75, 7.1, 11.07], [1.95, 3.94, 11.16], [7.73, 7.11, 11.09], [0.08, 3.9, 11.46], [5.8, 7.09, 11.25], [4.01, 3.91, 11.49], [5.78, 0.52, 11.46], [0.44, 8.68, 12.05], [3.5, 8.67, 12.07], [5.8, 4.04, 12.08], [0.26, 5.81, 12.5], [3.66, 5.8, 12.5], [3.59, 0.29, 12.86], [0.27, 0.29, 12.87], [5.84, 9.58, 13.3], [3.47, 3.17, 13.31], [0.4, 3.18, 13.34], [5.8, 5.93, 13.89], [4.08, 9.43, 13.9], [5.76, 1.62, 13.91], [0.15, 9.42, 13.94], [7.61, 1.59, 14.24], [1.99, 9.39, 14.28], [3.68, 1.57, 14.28], [1.95, 5.08, 14.29], [7.36, 7.82, 14.85], [4.29, 7.83, 14.88], [1.91, 1.42, 14.89], [7.49, 10.72, 15.31], [4.17, 10.72, 15.32], [4.14, 5.22, 15.66], [7.46, 5.21, 15.66], [1.95, 6.92, 16.09], [4.26, 2.33, 16.1], [7.33, 2.32, 16.13], [1.99, 10.58, 16.69], [3.71, 7.07, 16.69], [1.96, 3.88, 16.7], [7.64, 7.09, 16.73], [0.11, 3.91, 17.04], [5.8, 7.12, 17.07], [4.04, 3.93, 17.08], [5.77, 0.42, 17.08], [0.43, 8.68, 17.64], [3.5, 8.67, 17.67], [5.81, 4.08, 17.68], [0.3, 5.79, 18.11], [3.62, 5.79, 18.11], [3.59, 0.29, 18.45], [0.27, 0.29, 18.46], [5.84, 9.58, 18.88], [3.47, 3.17, 18.89], [0.4, 3.18, 18.92], [5.8, 5.93, 19.48], [4.08, 9.43, 19.48], [5.76, 1.62, 19.49], [0.15, 9.42, 19.52], [7.61, 1.59, 19.83], [1.99, 9.39, 19.86], [3.68, 1.57, 19.87], [1.95, 5.08, 19.88], [7.36, 7.82, 20.43], [4.29, 7.83, 20.46], [1.91, 1.42, 20.47], [7.49, 10.72, 20.9], [4.17, 10.72, 20.9], [4.13, 5.21, 21.24], [7.45, 5.19, 21.24], [1.95, 6.93, 21.67], [4.26, 2.33, 21.68], [7.31, 2.32, 21.71], [1.99, 10.53, 22.33], [3.72, 7.06, 22.26], [1.95, 3.9, 22.28], [7.63, 7.1, 22.31], [0.11, 3.91, 22.63], [5.79, 7.05, 22.65], [4.04, 3.92, 22.68], [5.78, 0.38, 22.7], [0.31, 8.72, 23.16], [3.64, 8.71, 23.14], [5.79, 4.11, 23.28], [0.31, 5.8, 23.68], [3.59, 5.79, 23.69], [3.63, 0.42, 23.98], [0.23, 0.42, 23.98], [5.85, 9.55, 24.63], [3.47, 3.23, 24.52], [0.38, 3.25, 24.53], [5.78, 6.05, 25.09], [3.97, 9.31, 25.08], [5.75, 1.63, 25.21], [0.11, 9.35, 25.16], [0.14, 1.57, 25.43], [2.01, 9.52, 25.01], [3.87, 1.58, 25.39], [1.94, 5.27, 25.39], [0.11, 7.66, 25.89], [3.95, 7.68, 25.82], [1.93, 1.61, 26.11], [7.74, 10.71, 26.47], [3.98, 10.7, 26.5], [6.3, 8.19, 48.65], [4.06, 7.02, 47.44], [0.08, 7.11, 47.61], [1.72, 8.7, 47.49], [1.56, 6.05, 46.4], [6.69, 7.86, 45.63], [1.34, 8.97, 44.3], [2.58, 5.32, 44.43], [3.71, 7.26, 44.38], [6.44, 8.06, 42.77], [1.3, 6.23, 42.77], [3.87, 7.15, 41.14], [7.72, 7.15, 41.14], [1.32, 8.98, 41.14], [1.3, 6.23, 39.51], [6.44, 8.06, 39.51], [1.32, 8.98, 37.87], [2.58, 5.31, 37.87], [3.87, 7.15, 37.87], [6.44, 8.06, 36.24], [1.3, 6.23, 36.24], [3.87, 7.15, 34.61], [7.72, 7.15, 34.61], [1.32, 8.98, 34.61], [1.3, 6.23, 32.97], [6.44, 8.06, 32.97], [1.32, 9.08, 31.59], [2.57, 5.36, 31.29], [3.57, 7.3, 31.51], [6.32, 7.35, 30.16], [1.26, 5.95, 29.3], [3.74, 7.32, 28.62], [7.55, 7.31, 28.18], [1.41, 8.91, 28.83], [5.88, 8.6, 27.72], [3.71, 4.52, 48.65], [1.47, 3.35, 47.44], [5.18, 3.44, 47.61], [6.82, 5.03, 47.49], [6.66, 2.38, 46.4], [4.11, 4.2, 45.63], [6.45, 5.3, 44.3], [7.68, 1.65, 44.43], [1.13, 3.59, 44.38], [3.86, 4.39, 42.77], [6.41, 2.56, 42.77], [1.29, 3.48, 41.14], [5.13, 3.48, 41.14], [6.42, 5.31, 41.14], [6.41, 2.56, 39.51], [3.86, 4.39, 39.51], [6.42, 5.31, 37.87], [7.68, 1.64, 37.87], [1.29, 3.48, 37.87], [3.86, 4.39, 36.24], [6.41, 2.56, 36.24], [1.29, 3.48, 34.61], [5.13, 3.48, 34.61], [6.42, 5.31, 34.61], [6.41, 2.56, 32.97], [3.86, 4.39, 32.97], [6.42, 5.19, 31.7], [0.03, 1.66, 31.31], [1.5, 3.4, 31.38], [4.09, 4.57, 29.7], [6.49, 2.98, 29.86], [1.75, 3.33, 28.53], [5.61, 3.92, 28.05], [7.29, 5.09, 26.89], [4.12, 5.05, 26.75], [1.13, 0.85, 48.65], [6.64, 10.69, 47.44], [2.67, 10.78, 47.61], [4.24, 1.37, 47.49], [4.14, 9.72, 46.4], [1.52, 0.53, 45.63], [3.86, 1.63, 44.3], [5.16, 8.98, 44.43], [6.3, 10.92, 44.38], [1.27, 0.73, 42.77], [3.89, 9.9, 42.77], [6.46, 10.81, 41.14], [2.61, 10.81, 41.14], [3.84, 1.64, 41.14], [3.89, 9.9, 39.51], [1.27, 0.73, 39.51], [3.84, 1.64, 37.87], [5.16, 8.98, 37.87], [6.46, 10.81, 37.87], [1.27, 0.73, 36.24], [3.89, 9.9, 36.24], [6.46, 10.81, 34.61], [2.61, 10.81, 34.61], [3.84, 1.64, 34.61], [3.89, 9.9, 32.97], [1.27, 0.73, 32.97], [3.85, 1.56, 31.62], [5.18, 8.96, 31.29], [6.47, 10.87, 31.44], [1.3, 0.81, 29.56], [3.85, 10.13, 29.92], [5.96, 0.15, 28.53], [2.31, 10.68, 27.85], [4.15, 2.2, 27.42], [7.24, 2.32, 27.26]], "relaxed_positions_A": [[3.73, 0.2, 7.36], [0.1, 0.2, 7.35], [5.83, 9.2, 7.7], [3.61, 3.3, 7.79], [0.25, 3.3, 7.8], [5.8, 6.05, 8.58], [4.01, 9.54, 8.35], [5.77, 1.58, 8.68], [7.74, 9.54, 8.35], [0.03, 1.71, 8.57], [1.99, 9.26, 8.24], [3.83, 1.71, 8.57], [1.95, 4.87, 8.82], [7.53, 7.68, 9.14], [4.09, 7.69, 9.15], [1.93, 1.41, 9.16], [7.54, 10.48, 9.87], [4.18, 10.47, 9.88], [4.13, 5.15, 10.04], [7.46, 5.14, 10.04], [1.95, 6.83, 10.53], [4.1, 2.29, 10.57], [7.47, 2.27, 10.57], [2.0, 10.73, 11.13], [3.75, 7.1, 11.07], [1.95, 3.94, 11.16], [7.73, 7.11, 11.09], [0.08, 3.9, 11.46], [5.8, 7.09, 11.25], [4.01, 3.91, 11.49], [5.78, 0.52, 11.46], [0.44, 8.68, 12.05], [3.5, 8.67, 12.07], [5.8, 4.04, 12.08], [0.26, 5.81, 12.5], [3.66, 5.8, 12.5], [3.59, 0.29, 12.86], [0.27, 0.29, 12.87], [5.84, 9.58, 13.3], [3.47, 3.17, 13.31], [0.4, 3.18, 13.34], [5.8, 5.93, 13.89], [4.08, 9.43, 13.9], [5.76, 1.62, 13.91], [0.15, 9.42, 13.94], [7.61, 1.59, 14.24], [1.99, 9.39, 14.28], [3.68, 1.57, 14.28], [1.95, 5.08, 14.29], [7.36, 7.82, 14.85], [4.29, 7.83, 14.88], [1.91, 1.42, 14.89], [7.49, 10.72, 15.31], [4.17, 10.72, 15.32], [4.14, 5.22, 15.66], [7.46, 5.21, 15.66], [1.95, 6.92, 16.09], [4.26, 2.33, 16.1], [7.33, 2.32, 16.13], [1.99, 10.58, 16.69], [3.71, 7.07, 16.69], [1.96, 3.88, 16.7], [7.64, 7.09, 16.73], [0.11, 3.91, 17.04], [5.8, 7.12, 17.07], [4.04, 3.93, 17.08], [5.77, 0.42, 17.08], [0.43, 8.68, 17.64], [3.5, 8.67, 17.67], [5.81, 4.08, 17.68], [0.3, 5.79, 18.11], [3.62, 5.79, 18.11], [3.59, 0.29, 18.45], [0.27, 0.29, 18.46], [5.84, 9.58, 18.88], [3.47, 3.17, 18.89], [0.4, 3.18, 18.92], [5.8, 5.93, 19.48], [4.08, 9.43, 19.48], [5.76, 1.62, 19.49], [0.15, 9.42, 19.52], [7.61, 1.59, 19.83], [1.99, 9.39, 19.86], [3.68, 1.57, 19.87], [1.95, 5.08, 19.88], [7.36, 7.82, 20.43], [4.29, 7.83, 20.46], [1.91, 1.42, 20.47], [7.49, 10.72, 20.9], [4.17, 10.72, 20.9], [4.13, 5.21, 21.24], [7.46, 5.2, 21.25], [1.95, 6.94, 21.69], [4.26, 2.34, 21.69], [7.31, 2.33, 21.72], [1.98, 10.56, 22.32], [3.73, 7.08, 22.25], [1.95, 3.88, 22.31], [7.64, 7.1, 22.31], [0.1, 3.91, 22.64], [5.79, 7.07, 22.66], [4.04, 3.93, 22.68], [5.77, 0.37, 22.68], [0.32, 8.72, 23.17], [3.63, 8.73, 23.15], [5.8, 4.09, 23.3], [0.3, 5.8, 23.69], [3.61, 5.79, 23.69], [3.63, 0.43, 24.01], [0.21, 0.42, 24.0], [5.85, 9.57, 24.63], [3.47, 3.22, 24.53], [0.39, 3.23, 24.56], [5.79, 6.03, 25.07], [3.97, 9.3, 25.09], [5.75, 1.64, 25.28], [0.11, 9.35, 25.16], [0.05, 1.58, 25.44], [2.0, 9.51, 25.05], [3.8, 1.59, 25.43], [1.95, 5.25, 25.38], [0.06, 7.67, 25.91], [3.97, 7.67, 25.81], [1.92, 1.62, 26.15], [7.75, 10.72, 26.49], [3.97, 10.68, 26.51], [6.3, 8.18, 48.6], [4.06, 7.02, 47.39], [0.08, 7.1, 47.56], [1.72, 8.7, 47.44], [1.56, 6.04, 46.35], [6.69, 7.86, 45.58], [1.34, 8.96, 44.25], [2.58, 5.31, 44.38], [3.71, 7.25, 44.33], [6.44, 8.06, 42.72], [1.3, 6.22, 42.72], [3.87, 7.14, 41.09], [7.72, 7.14, 41.09], [1.32, 8.97, 41.09], [1.3, 6.22, 39.46], [6.44, 8.06, 39.46], [1.32, 8.97, 37.82], [2.58, 5.3, 37.82], [3.87, 7.14, 37.82], [6.44, 8.06, 36.19], [1.3, 6.22, 36.19], [3.87, 7.14, 34.56], [7.72, 7.14, 34.56], [1.32, 8.97, 34.56], [1.3, 6.22, 32.92], [6.44, 8.06, 32.92], [1.34, 9.07, 31.54], [2.57, 5.36, 31.24], [3.61, 7.27, 31.51], [6.43, 7.37, 30.19], [1.26, 5.94, 29.32], [3.72, 7.33, 28.59], [7.54, 7.32, 28.15], [1.4, 8.92, 28.82], [5.84, 8.64, 27.8], [3.71, 4.51, 48.6], [1.47, 3.35, 47.39], [5.18, 3.43, 47.56], [6.82, 5.03, 47.44], [6.66, 2.38, 46.35], [4.11, 4.19, 45.58], [6.45, 5.29, 44.25], [7.68, 1.64, 44.38], [1.13, 3.58, 44.33], [3.86, 4.39, 42.72], [6.41, 2.55, 42.72], [1.29, 3.47, 41.09], [5.13, 3.47, 41.09], [6.42, 5.3, 41.09], [6.41, 2.55, 39.46], [3.86, 4.39, 39.46], [6.42, 5.3, 37.82], [7.68, 1.64, 37.82], [1.29, 3.47, 37.82], [3.86, 4.39, 36.19], [6.41, 2.55, 36.19], [1.29, 3.47, 34.56], [5.13, 3.47, 34.56], [6.42, 5.3, 34.56], [6.41, 2.55, 32.92], [3.86, 4.39, 32.92], [6.41, 5.18, 31.65], [0.03, 1.65, 31.27], [1.48, 3.4, 31.39], [4.11, 4.61, 29.68], [6.37, 2.9, 29.91], [1.78, 3.33, 28.53], [5.63, 3.9, 28.05], [7.29, 5.1, 26.92], [4.14, 5.04, 26.77], [1.13, 0.84, 48.6], [6.64, 10.68, 47.39], [2.67, 10.77, 47.56], [4.23, 1.36, 47.44], [4.14, 9.71, 46.35], [1.52, 0.52, 45.58], [3.86, 1.62, 44.25], [5.16, 8.98, 44.38], [6.3, 10.92, 44.33], [1.27, 0.72, 42.72], [3.89, 9.89, 42.72], [6.46, 10.81, 41.09], [2.61, 10.81, 41.09], [3.84, 1.64, 41.09], [3.89, 9.89, 39.46], [1.27, 0.72, 39.46], [3.84, 1.64, 37.82], [5.16, 8.97, 37.82], [6.46, 10.81, 37.82], [1.27, 0.72, 36.19], [3.89, 9.89, 36.19], [6.46, 10.81, 34.56], [2.61, 10.81, 34.56], [3.84, 1.64, 34.56], [3.89, 9.89, 32.92], [1.27, 0.72, 32.92], [3.85, 1.55, 31.56], [5.2, 8.94, 31.22], [6.46, 10.86, 31.46], [1.34, 0.83, 29.59], [3.84, 10.12, 29.94], [5.94, 0.16, 28.52], [2.24, 10.69, 27.79], [4.15, 2.2, 27.45], [7.27, 2.34, 27.33]], "largest_force_eV_per_A": 0.086}, "notes_on_the_results": {"warnings": ["RbHgF₃'s bare levels, and so the dipole, are those of its partly filled plane, and may be far from a real surface's. So may the line-up, where the crystals hardly bond.", "The joined cell has rearranged, moving an atom of F in RbHgF₃ by 2.5 Å, and another search could end elsewhere.", "The crystals have begun to react or mix, and the values include that. These atoms have lost at least half of their shortest bonds to their own crystal, and are bonded to the other: 1 F of RbHgF₃ (from Hg to Nb).", "Alone, the slab of RbHgF₃ has rearranged, moving an atom of F by 2.4 Å, much as in the joined cell. Its bare levels are that slab's, and the work is measured against it."]}, "run_times": ["structure search with the learned potential PET-MAD and D3 (231 atoms): 610 s on 16 vCPUs (AMD EPYC).", "r²SCAN+rVV10 potentials and edges of a bulk crystal in our DFT code, 2 runs (5 to 36 atoms): 4 to 17 s each on 16 vCPUs (AMD EPYC).", "HSE06 band edges of a bulk crystal in our DFT code (36 atoms): 12 s on 60 vCPUs (AMD EPYC).", "HSE06 band edges of a bulk crystal in our DFT code (5 atoms): 5 s on 16 vCPUs (AMD EPYC).", "r²SCAN+rVV10 relaxation of a slab in our DFT code, 3 runs (105 to 231 atoms): 88 to 906 s each on 16 vCPUs (Intel Xeon).", "r²SCAN+rVV10 single point of a slab in our DFT code, 3 runs (105 to 231 atoms): 85 to 376 s each on 16 vCPUs (Intel Xeon)."]}